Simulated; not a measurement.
{"series": "Local modes of an atom on a site of O in hexagonal La₂O₃", "what_changes": "the atom, with its charge", "about": "These values are gathered from the members' own records, and the series may have further members that aren't given here. A pair of members is compared in the methods that have both. The methods disagree on it if two put it in opposite orders, each by more than any stated margin, and it's otherwise too close to tell if one is within that margin. Signs are counted likewise. A percentage is null where the mean size is within the margin. Agreement between methods doesn't show that they're right.", "quantities": [{"quantity": "the harmonic wavenumber of the highest local vibrational mode of the defect's light atoms and their neighbours, in cm⁻¹", "methods_and_checks": ["Plane-wave PAW DFT in VASP, by finite displacements, in cells of 64 to 224 sites. Each method relaxes the defect itself, on one fixed lattice. A mode counts as local only outside the host's phonon bands, so a defect with none may still vibrate faster than one whose mode lies in a gap between them. Another method's value is for the mode that is highest in r²SCAN, though it may not be that method's own highest. It's r²SCAN's value times their ratio, which may be from a smaller cell or fewer k-points. A small v is a vacancy. For modes of heavier atoms, r²SCAN passed a check against 45 measured lines in semiconductors, with none in an oxide. It found no mode for one. Its harmonic values of the rest were 2.0% off on average and 9% at worst, and its changes between defects in one host were 8% off, with the right sign in 269 of the 270 that were over 3%. HSE06 was about 2% off, and PBEsol and RPBE 3 to 4% too low."], "members": [{"member": "N_O(+4)", "note": "In r²SCAN it lies 96% above the host's phonon bands. The light atom with the largest share is N (58%), which is nearest to O at 1.36 Å and O at 1.37 Å.", "r²SCAN": 1079.0, "HSE06": 1151.0, "PBEsol": 1060.0, "RPBE": 1037.0}, {"member": "N_O(-1)", "note": "In r²SCAN it lies 1% above the host's phonon bands, but so near them that the longest longitudinal optical waves, which the cell lacks, may reach it. The light atom with the largest share is N (57%), which is nearest to La at 2.33 Å and La at 2.33 Å.", "r²SCAN": 559.0, "HSE06": 566.0, "PBEsol": 542.0, "RPBE": 547.0}], "agreement": {"margin": 10.0, "all methods": {"on_each_member's_sign": {"agree": 2, "disagree": 0}, "on_each_pair's_order": {"agree": 1, "disagree": 0}}, "HSE06 against r²SCAN": {"on_each_member's_sign": {"agree": 2, "disagree": 0}, "on_each_pair's_order": {"agree": 1, "disagree": 0}, "mean_difference": 39.5, "mean_absolute_difference_as_percent_of_the_mean_size": 4.8, "mean_absolute_difference_in_changes_between_members_as_percent_of_their_mean_size": 12.5}, "PBEsol against r²SCAN": {"on_each_member's_sign": {"agree": 2, "disagree": 0}, "on_each_pair's_order": {"agree": 1, "disagree": 0}, "mean_difference": -18.0, "mean_absolute_difference_as_percent_of_the_mean_size": 2.2, "mean_absolute_difference_in_changes_between_members_as_percent_of_their_mean_size": 0.4}, "RPBE against r²SCAN": {"on_each_member's_sign": {"agree": 2, "disagree": 0}, "on_each_pair's_order": {"agree": 1, "disagree": 0}, "mean_difference": -27.0, "mean_absolute_difference_as_percent_of_the_mean_size": 3.3, "mean_absolute_difference_in_changes_between_members_as_percent_of_their_mean_size": 5.8}}}]}